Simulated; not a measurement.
{"material": "F-43m BN(110) on Cmc2₁ K₂Se₃(010)", "family": "junctions of semiconductors and insulators", "design": {"substrate": "K2Se3", "film": "BN F-43m", "fit": 1}, "method": "One abrupt interface between two stoichiometric slabs in vacuum, at 0 K, with the film strained to the substrate. Indices are on the axes of each space group's standard setting. Each crystal was relaxed beforehand in r²SCAN+rVV10 in VASP. The learned potential PET-MAD ranked its faces and endings, and with D3 chose the arrangement, and but for magnetic metals and some other magnets set the film's thinning and inner displacements and each slab's far face, which DFT holds as they are. r²SCAN+rVV10 in our DFT code (PAW, 480 eV, dipole correction) relaxed up to 6 Å on each side of the interface, and the same atoms of each slab alone, for up to three pairs of endings. The values are those of the pair with the highest work of separation less the cost of its two cuts, which is the potential's less what the bare slabs gain in DFT. Band edges are those of the unstrained bulk crystals in HSE06, plus any spin–orbit shift from r²SCAN in VASP, lined up by the atoms' potentials in each slab's middle, and followed to the interface along any field there.", "check_against_measurements": {"summary": "The valence offsets were compared with published measurements on 103 pairs, whatever face was measured, and the conduction offsets on 40, many of them derived from measured gaps. They were 0.91 and 0.93 eV off (root mean square). Half of the valence offsets were within 0.38 eV, but 19 missed by over 1 eV, and the worst by 3.9 eV. Sorted afterwards, those with a face that is said to be made neutral by a partly filled plane, or with a warning of a field, did no better than predicting no change, and those with a gap of over 6 eV were about 1.2 eV off. The work and the dipole are unchecked. About a fifth of the library was added after this comparison: most of its magnets, ordered alloys and semimetals, every crystal of over 24 atoms, and those with Pr, Nd or a noble gas.", "properties": {"valence offset": {"bar": "missed, with a mean error in a change of 0.92 eV, against a bar of 0.35 and 1.76 for predicting no change", "least_change_taken_as_resolved": "0.95 eV"}, "conduction offset": {"bar": "missed, with a mean error in a change of 0.70 eV, against a bar of 0.35 and 1.42 for predicting no change", "least_change_taken_as_resolved": "0.95 eV"}}}, "known_limit": "Our DFT code often warns that a k-mesh, which is shifted off Γ, lacks the crystal's symmetry. For 107 bulk crystals with that warning, the HSE06 gaps were within 0.1 eV of VASP's. Its effect on the slabs is untested.", "warnings": ["Nothing tests how far the two crystals would react in time, or whether this interface could be grown. Other faces, endings or oxygen contents can give very different values."], "caution": "Some of these results are doubtful; see the notes after them.", "substrate": {"formula": "K2Se3", "space_group": "Cmc2_1", "lattice_lengths_A": [7.626, 10.361, 7.578], "face": "(010)", "cells_in_the_ending": 1, "outer_planes_before_relaxing": "Se, Se₂ at 0.5 Å, K₂ at 1.2 Å", "on_the_relaxed_bare_face": "each element's outermost atom lies at a depth of 0.0 Å for Se and 1.1 Å for K", "hse06_gap_eV": 1.48, "r2scan_rvv10_gap_without_spin_orbit_coupling_eV": 0.92, "spin_orbit_coupling_included": true, "bare_ionisation_energy_eV": 5.33, "bare_electron_affinity_eV": 3.85}, "film": {"formula": "BN", "space_group": "F-43m", "lattice_lengths_A": [3.611, 3.611, 3.611], "face": "(110)", "cells_in_the_ending": 1, "outer_planes_before_relaxing": "BN, BN at 1.3 Å, BN at 2.6 Å", "on_the_relaxed_bare_face": "each element's outermost atom lies at a depth of 0.0 Å for N and 0.2 Å for B", "note": "The lattice lengths are the unstrained crystal's, and the bare levels the strained film's.", "hse06_gap_eV": 5.79, "r2scan_rvv10_gap_without_spin_orbit_coupling_eV": 4.96, "spin_orbit_coupling_included": false, "bare_ionisation_energy_eV": 8.03, "bare_electron_affinity_eV": 2.24}, "fit": "6 cells of BN(110) on 1 of K₂Se₃(010), with [001] along [001], in 57.8 Å² and 182 atoms; the film is strained by +5.0% and −0.4% in the plane and −0.7% along its normal", "values": {"valence_offset_eV": -1.65, "conduction_offset_eV": 2.66, "work_of_separation_J_per_m2": 0.54, "shortest_distance_across_A": 2.33, "interface_dipole_eV": 1.05, "alignment": "straddling (type I), with the lower conduction edge in K₂Se₃ and the higher valence edge in K₂Se₃"}, "standard_errors": {}, "definitions": {"valence_offset_eV": "The film's valence edge less the substrate's.", "conduction_offset_eV": "The film's conduction edge less the substrate's.", "work_of_separation_J_per_m2": "The energy to part the interface into two relaxed slabs, with the film still strained.", "shortest_distance_across_A": "The shortest distance between an atom of the substrate and one of the film.", "interface_dipole_eV": "How far joining raises the film's levels against the substrate's, from where a common vacuum level puts them."}, "search": ["the learned potential PET-MAD, with D3's dispersion, relaxed 32 placings of 2 pairs of endings, and has a work of separation of 0.58 J/m² for this one", "K₂Se₃ ends, before relaxing and in one cell of its face, in Se, Se₂ at 0.5 Å, K₂ at 1.2 Å", "BN ends, before relaxing and in one cell of its face, in BN, BN at 1.3 Å, BN at 2.6 Å"], "other_endings": ["in the same DFT with K₂Se₃ ending in K₂, Se₂ at 0.8 Å, Se at 1.3 Å, Se at 2.1 Å, which ranks 0.04 J/m² behind: valence offset −2.05 eV, conduction offset +2.26 eV, dipole +2.16 eV and work of separation 0.46 J/m², with a bare ionisation energy of 3.82 eV for K₂Se₃ and B–Se nearest across (its joined cell's furthest atom, of Se, moved 0.90 Å)"], "bonding": "shortest distance across 2.33 Å (B–Se, the film's atom first); contacts within 1.17 times their covalent radii and 0.7 Å of both atoms' shortest: B–Se 3.5 per nm² at 2.33–2.37 Å, N–K 3.5 per nm² at 2.94–3.00 Å, B–K 3.5 per nm² at 3.20–3.34 Å", "structure": {"cell_A": [[7.578, 0.0, 0.0], [0.0, 7.626, 0.0], [0.0, 0.0, 53.76]], "symbols": "Se Se Se K K K K Se Se Se Se Se Se K K K K Se Se Se Se Se Se K K K K Se Se Se Se Se Se K K K K Se Se Se Se Se Se K K K K Se Se Se B N B N B N B N B N B N B N B N B N B N B N B N B N B N B N B N B N B N B N B N B N B N B N B N B N B N B N B N B N B N B N B N B N B N B N B N B N B N B N B N B N B N B N B N B N B N B N B N B N B N B N B N B N B N B N B N B N B N B N B N B N B N B N B N B N B N", "substrate_atoms": 50, "positions_from_the_learned_potential_A": [[5.35, 3.83, 7.11], [6.55, 5.75, 7.78], [6.53, 1.88, 7.75], [1.6, 3.81, 8.17], [4.04, 7.63, 8.56], [0.03, 0.01, 10.33], [5.51, 3.81, 10.36], [2.67, 1.94, 10.9], [2.66, 5.69, 10.89], [1.28, 3.81, 11.44], [5.04, 0.0, 12.33], [6.44, 1.87, 12.86], [6.44, 5.76, 12.86], [1.68, 7.63, 13.48], [3.81, 3.81, 13.65], [0.02, 3.81, 15.37], [5.47, 0.0, 15.53], [2.66, 5.76, 16.15], [2.66, 1.87, 16.15], [1.25, 0.0, 16.69], [5.04, 3.81, 17.51], [6.44, 5.68, 18.04], [6.44, 1.95, 18.04], [1.68, 3.81, 18.66], [3.81, 0.0, 18.83], [0.02, 7.63, 20.55], [5.47, 3.81, 20.71], [2.66, 1.95, 21.33], [2.66, 5.68, 21.33], [1.25, 3.81, 21.87], [5.04, 0.0, 22.69], [6.44, 1.87, 23.22], [6.44, 5.76, 23.22], [1.68, 7.63, 23.84], [3.81, 3.81, 24.01], [0.02, 3.81, 25.73], [5.47, 0.0, 25.89], [2.66, 5.76, 26.52], [2.66, 1.87, 26.52], [1.25, 7.62, 27.06], [5.12, 3.79, 28.01], [6.43, 5.71, 28.55], [6.51, 1.92, 28.58], [1.6, 3.78, 28.92], [3.83, 0.26, 29.07], [0.15, 7.33, 31.27], [5.34, 3.68, 31.51], [2.33, 2.0, 31.9], [2.98, 5.72, 30.95], [1.69, 4.28, 32.24], [3.06, 4.43, 46.44], [3.74, 5.7, 46.65], [4.77, 5.7, 45.48], [5.68, 4.43, 45.47], [6.67, 4.43, 44.14], [3.82, 5.7, 44.15], [4.76, 5.7, 42.9], [5.71, 4.43, 42.9], [2.87, 4.43, 41.63], [3.82, 5.7, 41.63], [4.76, 5.7, 40.36], [5.71, 4.43, 40.36], [6.66, 4.43, 39.09], [3.82, 5.7, 39.09], [4.76, 5.7, 37.83], [5.71, 4.43, 37.83], [6.67, 4.43, 36.6], [3.81, 5.7, 36.58], [4.75, 5.7, 35.27], [5.68, 4.44, 35.29], [6.82, 4.44, 34.35], [3.78, 5.7, 34.08], [6.85, 4.43, 46.44], [7.53, 5.7, 46.65], [0.98, 5.7, 45.48], [1.89, 4.43, 45.47], [2.88, 4.43, 44.14], [0.03, 5.7, 44.15], [0.98, 5.7, 42.9], [1.92, 4.43, 42.9], [6.66, 4.43, 41.63], [0.03, 5.7, 41.63], [0.98, 5.7, 40.36], [1.92, 4.43, 40.36], [2.87, 4.43, 39.09], [0.03, 5.7, 39.09], [0.98, 5.7, 37.83], [1.92, 4.43, 37.83], [2.87, 4.43, 36.57], [0.03, 5.7, 36.57], [1.0, 5.7, 35.26], [1.9, 4.43, 35.27], [3.01, 4.42, 34.1], [7.49, 5.71, 34.08], [3.06, 6.97, 46.44], [3.74, 0.62, 46.65], [4.77, 0.62, 45.48], [5.68, 6.97, 45.47], [6.67, 6.97, 44.14], [3.82, 0.62, 44.15], [4.76, 0.62, 42.9], [5.71, 6.97, 42.9], [2.87, 6.97, 41.63], [3.82, 0.62, 41.63], [4.76, 0.62, 40.36], [5.71, 6.97, 40.36], [6.66, 6.97, 39.09], [3.82, 0.62, 39.09], [4.76, 0.62, 37.83], [5.71, 6.97, 37.83], [6.67, 6.98, 36.6], [3.81, 0.62, 36.57], [4.75, 0.62, 35.26], [5.67, 6.97, 35.28], [6.82, 6.98, 34.33], [3.8, 0.6, 34.07], [6.85, 6.97, 46.44], [7.53, 0.62, 46.65], [0.98, 0.62, 45.48], [1.89, 6.97, 45.47], [2.88, 6.97, 44.14], [0.03, 0.62, 44.15], [0.98, 0.62, 42.9], [1.92, 6.97, 42.9], [6.66, 6.97, 41.63], [0.03, 0.62, 41.63], [0.98, 0.62, 40.36], [1.92, 6.97, 40.36], [2.87, 6.97, 39.09], [0.03, 0.62, 39.09], [0.98, 0.62, 37.83], [1.92, 6.97, 37.83], [2.88, 6.97, 36.59], [0.04, 0.62, 36.57], [1.0, 0.63, 35.24], [1.9, 6.97, 35.23], [3.11, 6.97, 34.26], [7.49, 0.62, 34.06], [3.06, 1.89, 46.44], [3.74, 3.16, 46.65], [4.77, 3.16, 45.48], [5.68, 1.89, 45.47], [6.67, 1.89, 44.14], [3.82, 3.16, 44.15], [4.76, 3.16, 42.9], [5.71, 1.89, 42.9], [2.87, 1.89, 41.63], [3.82, 3.16, 41.63], [4.76, 3.16, 40.36], [5.71, 1.89, 40.36], [6.66, 1.89, 39.09], [3.82, 3.16, 39.09], [4.76, 3.16, 37.83], [5.71, 1.89, 37.83], [6.67, 1.89, 36.59], [3.81, 3.16, 36.57], [4.74, 3.17, 35.27], [5.68, 1.89, 35.28], [6.82, 1.89, 34.32], [3.82, 3.17, 34.08], [6.85, 1.89, 46.44], [7.53, 3.16, 46.65], [0.98, 3.16, 45.48], [1.89, 1.89, 45.47], [2.88, 1.89, 44.14], [0.03, 3.16, 44.15], [0.98, 3.16, 42.9], [1.92, 1.89, 42.9], [6.66, 1.89, 41.63], [0.03, 3.16, 41.63], [0.98, 3.16, 40.36], [1.92, 1.89, 40.36], [2.87, 1.89, 39.09], [0.03, 3.16, 39.09], [0.98, 3.16, 37.83], [1.92, 1.89, 37.83], [2.87, 1.89, 36.55], [0.03, 3.16, 36.57], [1.0, 3.16, 35.26], [1.9, 1.89, 35.22], [3.04, 1.9, 34.01], [7.48, 3.17, 34.08]], "relaxed_positions_A": [[5.35, 3.83, 7.11], [6.55, 5.75, 7.78], [6.53, 1.88, 7.75], [1.6, 3.81, 8.17], [4.04, 7.63, 8.56], [0.03, 0.01, 10.33], [5.51, 3.81, 10.36], [2.67, 1.94, 10.9], [2.66, 5.69, 10.89], [1.28, 3.81, 11.44], [5.04, 0.0, 12.33], [6.44, 1.87, 12.86], [6.44, 5.76, 12.86], [1.68, 7.63, 13.48], [3.81, 3.81, 13.65], [0.02, 3.81, 15.37], [5.47, 0.0, 15.53], [2.66, 5.76, 16.15], [2.66, 1.87, 16.15], [1.25, 0.0, 16.69], [5.04, 3.81, 17.51], [6.44, 5.68, 18.04], [6.44, 1.95, 18.04], [1.68, 3.81, 18.66], [3.81, 0.0, 18.83], [0.02, 7.63, 20.55], [5.47, 3.81, 20.71], [2.66, 1.95, 21.33], [2.66, 5.68, 21.33], [1.25, 3.81, 21.87], [5.04, 0.0, 22.69], [6.44, 1.87, 23.22], [6.44, 5.76, 23.22], [1.68, 7.63, 23.84], [3.81, 3.81, 24.01], [0.02, 3.81, 25.73], [5.47, 0.0, 25.89], [2.66, 5.76, 26.52], [2.66, 1.87, 26.52], [1.24, 7.62, 27.04], [5.09, 3.81, 28.05], [6.44, 5.71, 28.54], [6.5, 1.94, 28.57], [1.6, 3.79, 28.93], [3.82, 0.24, 29.04], [0.02, 7.4, 31.25], [5.27, 3.69, 31.5], [2.37, 1.98, 31.84], [2.89, 5.82, 30.99], [1.68, 4.25, 32.22], [3.1, 4.4, 46.46], [3.77, 5.67, 46.66], [4.81, 5.67, 45.5], [5.72, 4.4, 45.49], [6.7, 4.4, 44.15], [3.85, 5.67, 44.17], [4.8, 5.67, 42.92], [5.75, 4.4, 42.92], [2.91, 4.4, 41.65], [3.85, 5.67, 41.65], [4.8, 5.67, 40.38], [5.75, 4.4, 40.38], [6.69, 4.4, 39.11], [3.85, 5.67, 39.11], [4.8, 5.67, 37.84], [5.75, 4.4, 37.84], [6.71, 4.4, 36.61], [3.86, 5.68, 36.59], [4.8, 5.67, 35.27], [5.72, 4.4, 35.3], [6.85, 4.41, 34.34], [3.82, 5.67, 34.09], [6.89, 4.4, 46.46], [7.56, 5.67, 46.66], [1.02, 5.67, 45.5], [1.93, 4.4, 45.49], [2.91, 4.4, 44.15], [0.07, 5.67, 44.17], [1.01, 5.67, 42.92], [1.96, 4.4, 42.92], [6.69, 4.4, 41.65], [0.06, 5.67, 41.65], [1.01, 5.67, 40.38], [1.96, 4.4, 40.38], [2.91, 4.4, 39.11], [0.06, 5.67, 39.11], [1.01, 5.67, 37.84], [1.96, 4.4, 37.84], [2.91, 4.4, 36.58], [0.07, 5.67, 36.59], [1.05, 5.67, 35.26], [1.94, 4.4, 35.28], [3.06, 4.39, 34.14], [7.53, 5.68, 34.09], [3.1, 6.94, 46.46], [3.77, 0.59, 46.66], [4.81, 0.59, 45.5], [5.72, 6.94, 45.49], [6.7, 6.94, 44.15], [3.85, 0.59, 44.17], [4.8, 0.59, 42.92], [5.75, 6.94, 42.92], [2.91, 6.94, 41.65], [3.85, 0.59, 41.65], [4.8, 0.59, 40.38], [5.75, 6.94, 40.38], [6.69, 6.94, 39.11], [3.85, 0.59, 39.11], [4.8, 0.59, 37.84], [5.75, 6.94, 37.84], [6.71, 6.95, 36.61], [3.85, 0.59, 36.59], [4.8, 0.59, 35.27], [5.72, 6.95, 35.3], [6.85, 6.95, 34.34], [3.84, 0.57, 34.07], [6.89, 6.94, 46.46], [7.56, 0.59, 46.66], [1.02, 0.59, 45.5], [1.93, 6.94, 45.49], [2.91, 6.94, 44.15], [0.07, 0.59, 44.17], [1.01, 0.59, 42.92], [1.96, 6.94, 42.92], [6.69, 6.94, 41.65], [0.06, 0.59, 41.65], [1.01, 0.59, 40.38], [1.96, 6.94, 40.38], [2.91, 6.94, 39.11], [0.06, 0.59, 39.11], [1.01, 0.59, 37.84], [1.96, 6.94, 37.84], [2.92, 6.94, 36.59], [0.08, 0.59, 36.58], [1.05, 0.6, 35.23], [1.95, 6.95, 35.23], [3.15, 6.94, 34.25], [7.53, 0.59, 34.08], [3.1, 1.86, 46.46], [3.77, 3.13, 46.66], [4.81, 3.13, 45.5], [5.72, 1.86, 45.49], [6.7, 1.86, 44.15], [3.85, 3.13, 44.17], [4.8, 3.13, 42.92], [5.75, 1.86, 42.92], [2.91, 1.86, 41.65], [3.85, 3.13, 41.65], [4.8, 3.13, 40.38], [5.75, 1.86, 40.38], [6.69, 1.86, 39.11], [3.85, 3.13, 39.11], [4.8, 3.13, 37.84], [5.75, 1.86, 37.84], [6.71, 1.86, 36.61], [3.85, 3.13, 36.59], [4.78, 3.13, 35.27], [5.72, 1.86, 35.29], [6.85, 1.86, 34.32], [3.85, 3.14, 34.08], [6.89, 1.86, 46.46], [7.56, 3.13, 46.66], [1.02, 3.13, 45.5], [1.93, 1.86, 45.49], [2.91, 1.86, 44.15], [0.07, 3.13, 44.17], [1.01, 3.13, 42.92], [1.96, 1.86, 42.92], [6.69, 1.86, 41.65], [0.06, 3.13, 41.65], [1.01, 3.13, 40.38], [1.96, 1.86, 40.38], [2.91, 1.86, 39.11], [0.06, 3.13, 39.11], [1.01, 3.13, 37.84], [1.96, 1.86, 37.84], [2.91, 1.86, 36.56], [0.07, 3.13, 36.59], [1.05, 3.13, 35.26], [1.95, 1.86, 35.24], [3.09, 1.86, 34.05], [7.52, 3.14, 34.1]], "largest_force_eV_per_A": 0.194}, "notes_on_the_results": {"warnings": ["Alone, the slab of K₂Se₃ has states deep in its gap, as a face that isn't fully reconstructed does. Its bare levels, the dipole and the work may therefore be far from a real surface's, and so may the line-up where the crystals hardly bond."]}, "run_times": ["structure search with the learned potential PET-MAD and D3 (182 atoms): 901 s on 16 vCPUs (AMD EPYC).", "r²SCAN+rVV10 potentials and edges of a bulk crystal in our DFT code, 2 runs (2 to 10 atoms): 5 to 14 s each on 16 vCPUs (AMD EPYC).", "HSE06 band edges of a bulk crystal in our DFT code, 2 runs (2 to 10 atoms): 6 to 18 s each on 16 vCPUs (AMD EPYC).", "r²SCAN+rVV10 relaxation of a slab in our DFT code, 6 runs (50 to 182 atoms): 30 to 841 s each on 16 vCPUs (AMD EPYC).", "r²SCAN+rVV10 single point of a slab in our DFT code, 5 runs (50 to 182 atoms): 43 to 401 s each on 16 vCPUs (AMD EPYC, Intel Xeon)."]}